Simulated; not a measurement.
{"material": "P-43m Cu₃TaSe₄(110) on Fd-3m ZnGa₂O₄(110)", "family": "junctions of semiconductors and insulators", "design": {"substrate": "ZnGa2O4", "film": "Cu3TaSe4", "fit": 1}, "method": "One abrupt interface between two stoichiometric slabs in vacuum, at 0 K, with the film strained to the substrate. Indices are on the axes of each space group's standard setting. Each crystal was relaxed beforehand in r²SCAN+rVV10 in VASP. The learned potential PET-MAD ranked its faces and endings, and with D3 chose the arrangement, and but for magnetic metals and some other magnets set the film's thinning and inner displacements and each slab's far face, which DFT holds as they are. r²SCAN+rVV10 in our DFT code (PAW, 480 eV, dipole correction) relaxed up to 6 Å on each side of the interface, and the same atoms of each slab alone, for up to three pairs of endings. The values are those of the pair with the highest work of separation less the cost of its two cuts, which is the potential's less what the bare slabs gain in DFT. That pair's bare film is then compared, by its shape, with a table, made once beforehand, of the substrates that this library's calculations relaxed for the same cut of its face. Here the most like of them lies clearly above the lowest in a cell that tiles this one, of those with no more paired anions. So the film is also started from that lowest slab, strained to fit, and relaxed and run in the same way as the search's. It ends 0.11 J/m² lower, so the work of separation, the film's bare levels and the dipole are that film's. The field that carries the film's band edges to the interface in the joined cell is still fitted with the search's own film. Band edges are those of the unstrained bulk crystals in HSE06, plus any spin–orbit shift, lined up by the atoms' potentials in each slab's middle, and followed to the interface along any field there. The spin–orbit shifts of ZnGa₂O₄ and Cu₃TaSe₄ are from r²SCAN in VASP. For ZnGa₂O₄, VASP's first run ended with a residual of over 0.02 in its density, so the shifts are a second's, which left the kinetic energy's density unmixed.", "check_against_measurements": {"summary": "The valence offsets were compared with published measurements on 103 pairs, whatever face was measured, and the conduction offsets on 40, many of them derived from measured gaps. They were 0.91 and 0.93 eV off (root mean square). Half of the valence offsets were within 0.38 eV, but 19 missed by over 1 eV, and the worst by 3.9 eV. Sorted afterwards, those with a face that is said to be made neutral by a partly filled plane, or with a warning of a field, did no better than predicting no change, and those with a gap of over 6 eV were about 1.2 eV off. The work and the dipole are unchecked. About a fifth of the library was added after this comparison: most of its magnets, ordered alloys and semimetals, every crystal of over 24 atoms, and those with Pr, Nd or a noble gas.", "properties": {"valence offset": {"bar": "missed, with a mean error in a change of 0.92 eV, against a bar of 0.35 and 1.76 for predicting no change", "least_change_taken_as_resolved": "0.95 eV"}, "conduction offset": {"bar": "missed, with a mean error in a change of 0.70 eV, against a bar of 0.35 and 1.42 for predicting no change", "least_change_taken_as_resolved": "0.95 eV"}}}, "known_limit": "Our DFT code often warns that a k-mesh, which is shifted off Γ, lacks the crystal's symmetry. For 107 bulk crystals with that warning, the HSE06 gaps were within 0.1 eV of VASP's. Its effect on the slabs is untested.", "warnings": ["Nothing tests how far the two crystals would react in time, or whether this interface could be grown. Other faces, endings or oxygen contents can give very different values."], "caution": "Some of these results are doubtful; see the notes after them.", "substrate": {"formula": "ZnGa2O4", "space_group": "Fd-3m", "lattice_lengths_A": [8.322, 8.322, 8.322], "face": "(110)", "cells_in_the_ending": 1, "outer_planes_before_relaxing": "GaO₂, Zn₂Ga₂O₄ at 1.6 Å, Ga₂O₄ at 3.1 Å (the cut goes through a plane of Ga₂O₄, and leaves it partly filled, with GaO₂)", "on_the_relaxed_bare_face": "each element's outermost atom lies at a depth of 0.0 Å for O, 0.4 Å for Ga and 1.4 Å for Zn", "hse06_gap_eV": 4.41, "r2scan_rvv10_gap_without_spin_orbit_coupling_eV": 3.2, "spin_orbit_coupling_included": true, "bare_ionisation_energy_eV": 8.61, "bare_electron_affinity_eV": 4.19}, "film": {"formula": "Cu3TaSe4", "space_group": "P-43m", "lattice_lengths_A": [5.619, 5.619, 5.619], "face": "(110)", "cells_in_the_ending": 1, "outer_planes_before_relaxing": "CuSe, CuTaSe₂ at 2.0 Å (the cut goes through a plane of Cu₂Se₂, and leaves it partly filled, with CuSe)", "on_the_relaxed_bare_face": "each element's outermost atom lies at a depth of 0.0 Å for Se, 1.8 Å for Ta and 1.9 Å for Cu", "note": "The lattice lengths are the unstrained crystal's, and the bare levels the strained film's.", "hse06_gap_eV": 2.39, "r2scan_rvv10_gap_without_spin_orbit_coupling_eV": 1.74, "spin_orbit_coupling_included": true, "bare_ionisation_energy_eV": 7.06, "bare_electron_affinity_eV": 4.67}, "fit": "1 cell of Cu₃TaSe₄(110) on 1 of ZnGa₂O₄(110), with [001] along [1-10], in 49.0 Å² and 138 atoms; the film is strained by +4.7% and +4.7% in the plane and −3.0% along its normal", "values": {"valence_offset_eV": 3.13, "conduction_offset_eV": 1.11, "work_of_separation_J_per_m2": 1.05, "shortest_distance_across_A": 2.06, "interface_dipole_eV": 1.58, "alignment": "staggered (type II), with the lower conduction edge in ZnGa₂O₄ and the higher valence edge in Cu₃TaSe₄"}, "standard_errors": {}, "definitions": {"valence_offset_eV": "The film's valence edge less the substrate's.", "conduction_offset_eV": "The film's conduction edge less the substrate's.", "work_of_separation_J_per_m2": "The energy to part the interface into two relaxed slabs, with the film still strained.", "shortest_distance_across_A": "The shortest distance between an atom of the substrate and one of the film.", "interface_dipole_eV": "How far joining raises the film's levels against the substrate's, from where a common vacuum level puts them."}, "search": ["the learned potential PET-MAD, with D3's dispersion, relaxed 32 placings, and has a work of separation of 1.27 J/m² for this one, against its own bare slabs", "ZnGa₂O₄ ends, before relaxing and in one cell of its face, in GaO₂, Zn₂Ga₂O₄ at 1.6 Å, Ga₂O₄ at 3.1 Å (the cut goes through a plane of Ga₂O₄, and leaves it partly filled, with GaO₂)", "Cu₃TaSe₄ ends, before relaxing and in one cell of its face, in CuSe, CuTaSe₂ at 2.0 Å (the cut goes through a plane of Cu₂Se₂, and leaves it partly filled, with CuSe)"], "other_endings": [], "bonding": "shortest distance across 2.06 Å (Ta–O, the film's atom first); contacts within 1.17 times their covalent radii and 0.7 Å of both atoms' shortest: Ta–O 2.0 per nm² at 2.06 Å, Cu–O 4.1 per nm² at 2.06–2.20 Å, Se–Zn 2.0 per nm² at 2.43 Å, Se–Ga 2.0 per nm² at 2.44 Å, Cu–Zn 2.0 per nm² at 2.61 Å", "structure": {"cell_A": [[5.885, 0.0, 0.0], [0.0, 8.322, 0.0], [0.0, 0.0, 53.76]], "symbols": "O Ga O Zn Zn Ga Ga O O O O O O Ga Ga O O Zn Zn Ga Ga O O O O O O Ga Ga O O Zn Zn Ga Ga O O O O O O Ga Ga O O Zn Zn Ga Ga O O O O O O Ga Ga O O Zn Zn Ga Ga O O O O O O Ga Ga O O Zn Zn Ga Ga O O O O O O Ga Ga O O Zn Zn Ga Ga O O O O O Ga O Se Cu Cu Ta Se Se Se Cu Cu Se Cu Ta Se Se Se Cu Cu Se Cu Ta Se Se Se Cu Cu Se Cu Ta Se Se Se Cu Cu Se Cu Ta Se Se Cu Se", "substrate_atoms": 98, "positions_from_the_learned_potential_A": [[2.95, 4.87, 6.72], [2.95, 3.18, 7.15], [2.94, 1.29, 7.1], [2.94, 6.18, 8.12], [5.88, 3.94, 8.73], [1.6, 0.92, 8.51], [4.28, 0.91, 8.51], [4.34, 2.92, 8.48], [4.46, 7.41, 8.43], [1.55, 2.93, 8.47], [1.43, 7.41, 8.43], [2.94, 1.16, 9.88], [0.0, 0.96, 9.61], [0.0, 7.22, 9.69], [2.94, 3.12, 9.96], [2.94, 5.07, 9.99], [0.0, 5.3, 10.0], [5.88, 2.03, 11.32], [2.94, 8.23, 11.4], [4.4, 5.24, 11.34], [1.49, 5.24, 11.34], [1.31, 7.18, 11.32], [1.58, 3.22, 11.36], [4.57, 7.18, 11.33], [4.31, 3.22, 11.36], [0.0, 5.3, 12.67], [2.94, 5.11, 12.67], [2.94, 3.12, 12.8], [0.0, 7.28, 12.8], [0.0, 0.95, 12.94], [2.94, 1.14, 12.94], [2.94, 6.24, 14.28], [0.0, 4.16, 14.28], [1.47, 1.04, 14.28], [4.41, 1.04, 14.28], [4.28, 3.03, 14.28], [4.55, 7.38, 14.28], [1.61, 3.03, 14.28], [1.34, 7.38, 14.28], [2.94, 1.14, 15.61], [0.0, 0.95, 15.61], [0.0, 7.28, 15.75], [2.94, 3.12, 15.75], [2.94, 5.11, 15.88], [0.0, 5.3, 15.88], [0.0, 2.08, 17.22], [2.94, 0.0, 17.22], [4.41, 5.2, 17.22], [1.47, 5.2, 17.22], [1.34, 7.19, 17.22], [1.61, 3.22, 17.22], [4.55, 7.19, 17.22], [4.28, 3.22, 17.22], [0.0, 5.3, 18.55], [2.94, 5.11, 18.55], [2.94, 3.12, 18.69], [0.0, 7.28, 18.69], [0.0, 0.95, 18.82], [2.94, 1.14, 18.82], [2.94, 6.24, 20.16], [0.0, 4.16, 20.16], [1.47, 1.04, 20.16], [4.41, 1.04, 20.16], [4.28, 3.03, 20.16], [4.55, 7.38, 20.16], [1.61, 3.03, 20.16], [1.34, 7.38, 20.16], [2.94, 1.14, 21.5], [0.0, 0.95, 21.5], [0.0, 7.28, 21.63], [2.94, 3.12, 21.63], [2.94, 5.11, 21.77], [0.0, 5.3, 21.77], [0.01, 2.09, 23.06], [2.94, 8.22, 22.99], [4.42, 5.21, 23.09], [1.46, 5.21, 23.08], [1.32, 7.17, 23.11], [1.59, 3.24, 23.1], [4.57, 7.17, 23.14], [4.29, 3.23, 23.1], [0.0, 5.26, 24.46], [2.93, 5.09, 24.45], [2.94, 3.16, 24.52], [0.01, 7.19, 24.68], [0.04, 0.98, 24.76], [2.95, 1.2, 24.51], [2.91, 6.19, 26.07], [5.87, 4.16, 26.09], [1.63, 0.92, 25.87], [4.35, 1.01, 25.78], [4.31, 2.96, 26.03], [4.47, 7.47, 25.99], [1.56, 2.91, 26.09], [1.42, 7.42, 25.94], [3.05, 1.08, 27.25], [2.93, 3.04, 27.43], [3.13, 4.91, 27.57], [5.68, 5.35, 47.04], [4.38, 7.21, 46.61], [1.2, 5.14, 45.03], [4.13, 5.1, 45.13], [2.69, 7.14, 45.02], [2.68, 3.18, 45.15], [5.56, 0.95, 43.22], [4.13, 3.0, 43.2], [4.24, 7.17, 43.13], [5.54, 5.07, 43.13], [1.18, 0.95, 41.25], [4.11, 0.95, 41.25], [2.68, 2.93, 41.24], [2.68, 7.29, 41.25], [5.56, 5.11, 39.36], [4.18, 7.19, 39.32], [4.18, 3.03, 39.32], [5.56, 0.95, 39.28], [1.18, 5.11, 37.39], [4.11, 5.11, 37.39], [2.68, 7.09, 37.39], [2.68, 3.13, 37.39], [5.56, 0.95, 35.5], [4.18, 3.03, 35.46], [4.18, 7.19, 35.46], [5.56, 5.11, 35.42], [1.18, 0.95, 33.53], [4.11, 0.95, 33.53], [2.68, 2.93, 33.53], [2.68, 7.29, 33.54], [5.38, 5.07, 31.63], [4.22, 7.15, 31.64], [4.2, 3.0, 31.59], [5.57, 0.92, 31.57], [1.17, 5.08, 29.99], [3.98, 5.2, 29.43], [2.61, 7.18, 29.88], [2.54, 3.08, 29.85], [3.93, 7.6, 28.02], [0.06, 5.68, 28.01]], "relaxed_positions_A": [[2.95, 4.87, 6.72], [2.95, 3.18, 7.15], [2.94, 1.29, 7.1], [2.94, 6.18, 8.12], [5.88, 3.94, 8.73], [1.6, 0.92, 8.51], [4.28, 0.91, 8.51], [4.34, 2.92, 8.48], [4.46, 7.41, 8.43], [1.55, 2.93, 8.47], [1.43, 7.41, 8.43], [2.94, 1.16, 9.88], [0.0, 0.96, 9.61], [0.0, 7.22, 9.69], [2.94, 3.12, 9.96], [2.94, 5.07, 9.99], [0.0, 5.3, 10.0], [5.88, 2.03, 11.32], [2.94, 8.23, 11.4], [4.4, 5.24, 11.34], [1.49, 5.24, 11.34], [1.31, 7.18, 11.32], [1.58, 3.22, 11.36], [4.57, 7.18, 11.33], [4.31, 3.22, 11.36], [0.0, 5.3, 12.67], [2.94, 5.11, 12.67], [2.94, 3.12, 12.8], [0.0, 7.28, 12.8], [0.0, 0.95, 12.94], [2.94, 1.14, 12.94], [2.94, 6.24, 14.28], [0.0, 4.16, 14.28], [1.47, 1.04, 14.28], [4.41, 1.04, 14.28], [4.28, 3.03, 14.28], [4.55, 7.38, 14.28], [1.61, 3.03, 14.28], [1.34, 7.38, 14.28], [2.94, 1.14, 15.61], [0.0, 0.95, 15.61], [0.0, 7.28, 15.75], [2.94, 3.12, 15.75], [2.94, 5.11, 15.88], [0.0, 5.3, 15.88], [0.0, 2.08, 17.22], [2.94, 0.0, 17.22], [4.41, 5.2, 17.22], [1.47, 5.2, 17.22], [1.34, 7.19, 17.22], [1.61, 3.22, 17.22], [4.55, 7.19, 17.22], [4.28, 3.22, 17.22], [0.0, 5.3, 18.55], [2.94, 5.11, 18.55], [2.94, 3.12, 18.69], [0.0, 7.28, 18.69], [0.0, 0.95, 18.82], [2.94, 1.14, 18.82], [2.94, 6.24, 20.16], [0.0, 4.16, 20.16], [1.47, 1.04, 20.16], [4.41, 1.04, 20.16], [4.28, 3.03, 20.16], [4.55, 7.38, 20.16], [1.61, 3.03, 20.16], [1.34, 7.38, 20.16], [2.94, 1.14, 21.5], [0.0, 0.95, 21.5], [0.0, 7.28, 21.63], [2.94, 3.12, 21.63], [2.94, 5.11, 21.77], [0.0, 5.3, 21.77], [0.01, 2.1, 23.08], [2.94, 8.23, 23.01], [4.42, 5.21, 23.1], [1.47, 5.21, 23.09], [1.32, 7.17, 23.09], [1.6, 3.24, 23.09], [4.57, 7.17, 23.12], [4.29, 3.23, 23.09], [0.0, 5.25, 24.46], [2.94, 5.09, 24.45], [2.94, 3.17, 24.54], [0.01, 7.19, 24.7], [0.05, 0.97, 24.74], [2.96, 1.21, 24.5], [2.93, 6.19, 26.1], [5.88, 4.16, 26.12], [1.63, 0.93, 25.86], [4.36, 1.02, 25.78], [4.32, 2.96, 26.01], [4.47, 7.48, 25.97], [1.57, 2.91, 26.07], [1.45, 7.43, 25.9], [3.05, 1.08, 27.24], [2.92, 3.04, 27.46], [3.14, 4.91, 27.58], [5.7, 5.26, 47.13], [4.4, 7.12, 46.7], [1.22, 5.05, 45.13], [4.15, 5.01, 45.22], [2.71, 7.05, 45.11], [2.7, 3.09, 45.24], [5.58, 0.86, 43.31], [4.15, 2.91, 43.29], [4.25, 7.08, 43.22], [5.56, 4.98, 43.22], [1.2, 0.86, 41.34], [4.13, 0.86, 41.34], [2.7, 2.84, 41.33], [2.7, 7.2, 41.34], [5.58, 5.02, 39.45], [4.2, 7.1, 39.41], [4.2, 2.94, 39.41], [5.58, 0.86, 39.37], [1.2, 5.02, 37.48], [4.13, 5.02, 37.48], [2.7, 7.0, 37.48], [2.7, 3.04, 37.48], [5.58, 0.86, 35.59], [4.2, 2.94, 35.55], [4.2, 7.1, 35.55], [5.58, 5.02, 35.51], [1.2, 0.86, 33.62], [4.13, 0.86, 33.62], [2.7, 2.84, 33.62], [2.7, 7.2, 33.63], [5.32, 5.0, 31.64], [4.19, 7.1, 31.7], [4.18, 2.86, 31.68], [5.59, 0.85, 31.65], [1.15, 5.09, 30.02], [3.99, 5.28, 29.42], [2.57, 7.21, 29.95], [2.57, 3.13, 29.87], [3.82, 7.67, 28.07], [0.09, 5.7, 27.99]], "largest_force_eV_per_A": 0.072}, "notes_on_the_results": {"warnings": ["ZnGa₂O₄'s bare levels, and so the dipole, are those of its partly filled plane, and may be far from a real surface's. So may the line-up, where the crystals hardly bond.", "In the slab of Cu₃TaSe₄, the elements' potentials have shifted from the bulk's by amounts that differ by 0.35 eV, and their mean places its edges.", "Cu₃TaSe₄'s bare levels, and so the dipole, are those of its partly filled plane, and may be far from a real surface's. So may the line-up, where the crystals hardly bond.", "Alone, the slab of Cu₃TaSe₄ has rearranged, moving an atom of Cu by 3.8 Å. Its bare levels are that slab's, and the work is measured against it.", "The joined cell is the search's own, and wasn't started again from the lower bare film, so it may not be the lowest. A lower one would have a higher work, and could have another line-up and dipole.", "The comparison with measurements had each search's own bare slabs and joined cell, so it doesn't test a work that is found this way."]}, "run_times": ["structure search with the learned potential PET-MAD and D3 (138 atoms): 381 s on 16 vCPUs (AMD EPYC).", "r²SCAN+rVV10 potentials and edges of a bulk crystal in our DFT code, 2 runs (8 to 14 atoms): 4 to 5 s each on 16 vCPUs (AMD EPYC).", "HSE06 band edges of a bulk crystal in our DFT code, 2 runs (8 to 14 atoms): 12 to 18 s each on 16 vCPUs (AMD EPYC, Intel Xeon).", "r²SCAN+rVV10 relaxation of a slab in our DFT code, 3 runs (40 to 138 atoms): 35 to 487 s each on 16 vCPUs (AMD EPYC).", "r²SCAN+rVV10 single point of a slab in our DFT code, 3 runs (40 to 138 atoms): 55 to 364 s each on 16 vCPUs (AMD EPYC, Intel Xeon).", "r²SCAN+rVV10 relaxation of the film that starts from the table's slab in our DFT code (40 atoms): 183 s on 16 vCPUs (Intel Xeon).", "r²SCAN+rVV10 single point of the film that starts from the table's slab in our DFT code (40 atoms): 56 s on 16 vCPUs (Intel Xeon).", "HSE06 band edges of ZnGa₂O₄, at listed points and over the zone, in our DFT code (14 atoms): 19 s on 16 vCPUs (AMD EPYC).", "HSE06 band edges of Cu₃TaSe₄, at listed points and over the zone, in our DFT code (8 atoms): 18 s on 16 vCPUs (AMD EPYC)."]}